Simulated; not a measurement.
{"series": "Adsorption of SF4 on monoclinic HfO₂(-111)", "what_changes": "how the surface is ended", "about": "These values are gathered from the members' own records, and the series may have further members that aren't given here. A pair of members is compared in the methods that have both. The methods disagree on it if two put it in opposite orders, each by more than any stated margin, and it's otherwise too close to tell if one is within that margin. Signs are counted likewise. A percentage is null where the mean size is within the margin. Agreement between methods doesn't show that they're right.", "quantities": [{"quantity": "adsorption energy, in eV", "methods_and_checks": ["Plane-wave PAW DFT, with one adsorbate in a periodic slab's cell. A learned potential proposed the poses, r²SCAN+rVV10 relaxed the best, and the other functionals took its lowest structure, which they relaxed again on metals and left as it was elsewhere, so another form may be lower in them. Each value is for the lowest structure found in which the adsorbate stays whole, counted from the clean slab and the free adsorbate, and is negative for binding. A member that reacted in every start, or in effect in its lowest structure, is missing. Reactions weren't searched for and no barrier was calculated, so a member with no remark on a lower product may be only metastable too. Members can also differ in their cell, as each one's coverage shows, and unlike surfaces in their slab's thickness and in how fully they're ended."], "members": [{"member": "bare monoclinic HfO₂(-111)", "note": "0.8 per nm²; F bonded to the surface's Hf at 2.16 Å; the search also met a lower product of a reaction, at -3.08 eV in r²SCAN+rVV10; its class is unchecked against measurements", "r²SCAN+rVV10": -0.99, "rev-vdW-DF2": -0.81, "RPBE-D3": -0.53, "HSE06-D3": -0.8, "ωB97M-V": -0.91}, {"member": "fluorinated monoclinic HfO₂(-111), with 18.3 F per nm²", "note": "0.8 per nm²; F bonded to the surface's Hf at 2.08 Å, with 1 S–F bond much stretched, with 1 Hf–F bond of the slab opened; counted from a metastable form of the clean slab; the search also met a lower product of a reaction, at -1.06 eV in r²SCAN+rVV10; its class is unchecked against measurements; its own record has a doubt", "r²SCAN+rVV10": -1.01, "rev-vdW-DF2": -0.73, "RPBE-D3": -0.39, "HSE06-D3": -0.88, "ωB97M-V": -1.01}, {"member": "hydroxylated monoclinic HfO₂(-111), with 2.3 terminal OH and 2.3 bridging OH per nm²", "note": "0.8 per nm²; F bonded to the surface's Hf at 2.09 Å, with 1 S–F bond much stretched; the search also met a lower product of a reaction, at -1.66 eV in r²SCAN+rVV10; its class is unchecked against measurements; its own record has a doubt", "r²SCAN+rVV10": -1.27, "rev-vdW-DF2": -1.06, "RPBE-D3": -0.88, "HSE06-D3": -1.09, "ωB97M-V": -1.16}], "agreement": {"margin": 0.05, "all methods": {"on_each_member's_sign": {"agree": 3, "disagree": 0}, "on_each_pair's_order": {"agree": 2, "disagree": 1}}, "rev-vdW-DF2 against r²SCAN+rVV10": {"on_each_member's_sign": {"agree": 3, "disagree": 0}, "on_each_pair's_order": {"agree": 2, "disagree": 0, "too_close_to_tell": 1}, "mean_difference": 0.223, "mean_absolute_difference_as_percent_of_the_mean_size": 20.5, "mean_absolute_difference_in_changes_between_members_as_percent_of_their_mean_size": 35.7}, "RPBE-D3 against r²SCAN+rVV10": {"on_each_member's_sign": {"agree": 3, "disagree": 0}, "on_each_pair's_order": {"agree": 2, "disagree": 0, "too_close_to_tell": 1}, "mean_difference": 0.49, "mean_absolute_difference_as_percent_of_the_mean_size": 45.0, "mean_absolute_difference_in_changes_between_members_as_percent_of_their_mean_size": 82.1}, "HSE06-D3 against r²SCAN+rVV10": {"on_each_member's_sign": {"agree": 3, "disagree": 0}, "on_each_pair's_order": {"agree": 2, "disagree": 0, "too_close_to_tell": 1}, "mean_difference": 0.167, "mean_absolute_difference_as_percent_of_the_mean_size": 15.3, "mean_absolute_difference_in_changes_between_members_as_percent_of_their_mean_size": 21.4}, "ωB97M-V against r²SCAN+rVV10": {"on_each_member's_sign": {"agree": 3, "disagree": 0}, "on_each_pair's_order": {"agree": 2, "disagree": 0, "too_close_to_tell": 1}, "mean_difference": 0.0633, "mean_absolute_difference_as_percent_of_the_mean_size": 5.8, "mean_absolute_difference_in_changes_between_members_as_percent_of_their_mean_size": 39.3}}}]}